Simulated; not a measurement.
{"formula": "RaTiSi2O7", "space_group": "P-1", "property": "Bader charges", "method": {"name": "r²SCAN, with Bader's analysis of the density", "program": "our DFT code", "known_error": "In our tests on over 100 crystals, our DFT code's and VASP's mean charges of an element differed by 0.01 e in the median, and by about 0.3 e at most, in perchlorates, where our DFT code's match a calculation with all the electrons."}, "notes": ["Sites are numbered by element in the order of the structure's list, and are given only where an element's atoms differ by 0.05 e or more.", "A Bader charge is not an oxidation state: in a salt it's usually smaller, and in an alloy it also counts how the atoms share the space.", "Our own script averages the atoms' charges, and gives any maximum of the density on a bond between two like atoms of a non-metal or metalloid to those atoms.", "The values leave out spin–orbit coupling.", "The remaining notes are on the crystal's structure and ground state.", "Nearly all the compounds of Ra from which the hull is built are copies of like elements' compounds, so a missing competing phase is likelier than usual.", "In a wide-gap oxide of Ti, V, Nb, Ta, Mo or W, the gap in r²SCAN is typically 0 to 15% below the measured edge of absorption, by our tests."], "values": {"mean_charges_e": {"Ra": 1.73, "Ti": 2.26, "Si": 3.34, "O": -1.53}, "charges_of_unlike_sites_e": {"O1": -1.56, "O2": -1.55, "O3": -1.08, "O4": -1.7, "O5": -1.53, "O6": -1.56, "O7": -1.7}, "mean_basin_volumes_Å3": {"Ra": 28.4, "Ti": 7.4, "Si": 2.7, "O": 15.8}}, "structure": {"cell": {"a": 7.08, "b": 7.083, "c": 7.587, "alpha": 114.77, "beta": 115.37, "gamma": 90.63}, "sites": [["Ra", "2i", 0.2359, 0.2638, 0.4977], ["Ti", "2i", 0.1423, 0.641, 0.287], ["Si", "2i", 0.2914, 0.8095, 0.0546], ["Si", "2i", 0.2886, 0.2341, 0.0038], ["O", "2i", 0.0834, 0.6178, 0.8699], ["O", "2i", 0.0841, 0.2015, 0.7785], ["O", "2i", 0.2071, 0.7018, 0.5484], ["O", "2i", 0.2516, 0.0286, 0.0396], ["O", "2i", 0.3319, 0.8524, 0.2966], ["O", "2i", 0.3311, 0.4446, 0.2261], ["O", "2i", 0.5035, 0.7493, 0.0337]], "relaxed_in": "r²SCAN", "starting_structure": "a guess, made by putting other elements into another crystal's structure, with its cell estimated from like compounds, by learned potentials and a fit to DFT's volumes"}, "ground_state": {"method": "r²SCAN", "program": "our DFT code", "energy_above_hull_meV_per_atom": 14, "magnetic_order": "none"}, "run_times": {"this_property": ["Our DFT code, r²SCAN single point with Bader charges (22 atoms, 150 k-points): 42 s on 16 vCPUs (Intel Xeon)."]}}